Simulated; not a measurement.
{"series": "Thermal ALD on C54-TiSi₂(111) from TiI4", "what_changes": "the co-reactant", "about": "These values are gathered from the members' own records, and the series may have further members that aren't given here. A pair of members is compared in the methods that have both. The methods disagree on it if two put it in opposite orders, each by more than any stated margin, and it's otherwise too close to tell if one is within that margin. Signs are counted likewise. A percentage is null where the mean size is within the margin. Agreement between methods doesn't show that they're right.", "quantities": [{"quantity": "the lowest temperature at which the film grows, limited or not, in K", "methods_and_checks": ["Our own mean-field simulations of thermal ALD on one face of the film, every 25 °C from 50 to 650 °C, with rate constants from plane-wave DFT: rev-vdW-DF2's structures and vibrations, and each functional's single points. Doses are 10 Pa of the precursor for 2 s and 100 Pa of each co-reactant for 10 s. optB88-vdW is close kin to rev-vdW-DF2, and RPBE has no dispersion, which can give a molecule a false barrier to landing. The model has only the film's own surface and buries free carbon only where a quantity says so, so it can miss the decomposition that ends a real window. It assumes that by-products never return, so that an uphill cycle can run, that a dose of Si or B limits itself, and that just one layer of a compound film can react in a cycle, and mixes freely. It also assumes that H and a co-reactant's own species don't crowd the precursor's, though in DFT's layers they do. Many windows rest on that, so a note gives rev-vdW-DF2's value with shared crowding where it differs. Each cycle has its own list of steps, whose choice can change a carbon-bearing precursor's growth hundreds of times, and decide whether there is any. A full layer can jam, since a step's products need their whole size in it, which can give a false lack of growth. Growth can be very sensitive to those sizes: making one residue 7% smaller cut one cycle's a hundredfold, and giving fragments that differ only in H their own sizes, in place of one, moved some onsets by over 200 K, in several functionals alike. Growth counts as the film's where it's near its composition, the precursor doesn't go on depositing with its residues, and no one foreign solid stays favoured, with over one atom a nm² of its foreign elements on the face, through all the doses (in unlimited growth, the precursor's) of the last cycle, or of most of the last ones where they swing. One usually is after some dose, so a real film may be impure. Growth doesn't count as self-limited where a longer dose of the precursor, or of a co-reactant with Al or Zn, was found to raise the deposit steeply, to several layers. All four functionals put every checked deposition from a halide, a carbonyl or RuO4 too far uphill, by about half of its enthalpy's mean size, so a lack of growth, or etching, may be false even where they agree. This model missed our pass mark against published processes (70% of each outcome right, and temperatures within 50 K, better than guessing their median and 75% in order). So did an earlier version, whose cases guided its changes. It ran at its own doses, on flat faces, and is fitted to no case, but wasn't built blind to any. Growth counted, self-limited or not, at any temperature that the paper tried, unless one foreign solid stayed favoured. The figures are rev-vdW-DF2's. Its new cases are too few for a pass. Of 6 processes that grew the metal, it grew it in 3, but all of those are just old cases with one more dose. In 6 that grew an oxide or a nitride, it grew no metal, but nothing else either. For 7 precursors, its temperatures of decomposition were a mean 219 K from the published ones (42% of the absolute temperature; +162 K with its sign), or 120 K (23%; +40 K) if their carbon can become graphite, against 85 K for guessing their median. Many of the published ones are only upper bounds, and one is disputed. On the old cases, which are no test of the changes, it grew the metal in 19 of the 24 that did (RPBE in 4, and rev-vdW-DF2 in 2 if every adsorbate crowds every other), and wrongly in 3 of the 11 that didn't. It was off by 78 K (16%; +58 K) in 18 lowest reported temperatures of growth, against 47 K for guessing, and by 267 K (50%; +255 K) in 8 of decomposition, or 126 K (24%; +37 K) with graphite, against 86 K. Temperatures outside 50 to 650 °C count as those ends, and without graphite 9 of the 15 precursors didn't decompose below 650 °C. Most of the processes that grew the metal burn the ligands of Ru, Rh or Ir, and none confirms the model's growth from a chloride, or of a silicide or an aluminide. The model also missed our pass mark on published processes for Co, Cu, Ni, Pt, W and four nitrides, with no silicide or aluminide among them. They were listed beforehand, but the model was then changed after runs on closely related cycles, and a few weren't calculated. In rev-vdW-DF2 it grew the metal in 13 of 15 that did (7 if every adsorbate crowds every other, and 4 in RPBE), though two of those were only a Cu precursor's own decomposition. The count stayed at 13 until more of nitrogen's steps were added, which made it 14, but that came after these results had been seen, so the gain is no test. It grew the metal in just 2 of 12 more that had been set aside as poorer tests. It grew a conducting nitride in 2 of 10 that did, and only from 450 °C. Of 28 that gave an oxide, another nitride or nothing, it wrongly grew the conductor in 11 (4 with that crowding), and nothing in 14. With O₂ or O₃ as the only co-reactant, all 12 processes of Co, Cu, Ni and W really gave oxides, but it gave the metal in 7. It was off by a mean 122 K (23% of the absolute temperature; +89 K with its sign) in 11 lowest reported temperatures of growth, most of all on the nitrides, against 79 K for guessing their median. In 11 temperatures of decomposition, many only bounds and none on Cu or Ni, it was off by 264 K (51%; +264 K), or 135 K (26%; +84 K) with graphite, against 66 K. Those figures count as 650 °C the 2 that didn't grow below that, and the 7 that didn't decompose (1 with graphite)."], "members": [{"member": "Si2Cl6 and then H2", "note": "None up to 923 K in r²SCAN+rVV10, optB88-vdW and RPBE. With shared crowding, none. In rev-vdW-DF2 at 325 °C more of the metal goes into TiSi than into TiSi2. It counts as the film because the whole deposit is within 9 at.% of its composition. Near or below the simulated amounts of Si*, DFT's layers rebuild the face or react, so their saturation is unsure, and a real face may go on reacting.", "rev-vdW-DF2": 573.0}, {"member": "Si2H6", "note": "None up to 923 K in r²SCAN+rVV10 and RPBE. With shared crowding, none. Near or below the simulated amounts of Si*, DFT's layers rebuild the face or react, so their saturation is unsure, and a real face may go on reacting.", "rev-vdW-DF2": 573.0, "optB88-vdW": 623.0}, {"member": "Si3H8", "note": "None up to 923 K in rev-vdW-DF2, r²SCAN+rVV10 and RPBE. With shared crowding, 623 K. Up to 400 °C the film is etched as TiI3 (which is assumed to be as volatile as TiBr3) in only some functionals (400 °C in r²SCAN+rVV10), so that may be their error. Near or below the simulated amounts of Si*, DFT's layers rebuild the face or react, so their saturation is unsure, and a real face may go on reacting.", "optB88-vdW": 648.0}, {"member": "SiCl4 and then H2", "note": "None up to 923 K in rev-vdW-DF2, r²SCAN+rVV10, optB88-vdW and RPBE. Near or below the simulated amounts of Si*, DFT's layers rebuild the face or react, so their saturation is unsure, and a real face may go on reacting."}, {"member": "SiH2Cl2", "note": "None up to 923 K in rev-vdW-DF2, r²SCAN+rVV10, optB88-vdW and RPBE. Up to 400 °C the film is etched as TiI3 (which is assumed to be as volatile as TiBr3) in only some functionals (400 °C in r²SCAN+rVV10), so that may be their error. Near or below the simulated amounts of Si*, DFT's layers rebuild the face or react, so their saturation is unsure, and a real face may go on reacting."}, {"member": "SiH2I2", "note": "None up to 923 K in rev-vdW-DF2, r²SCAN+rVV10, optB88-vdW and RPBE. Near or below the simulated amounts of I* and Si*, DFT's layers rebuild the face or react, so their saturation is unsure, and a real face may go on reacting."}, {"member": "SiH3CH3", "note": "None up to 923 K in rev-vdW-DF2, r²SCAN+rVV10, optB88-vdW and RPBE. Near or below the simulated amounts of Si*, DFT's layers rebuild the face or react, so their saturation is unsure, and a real face may go on reacting."}, {"member": "SiH3Cl", "note": "None up to 923 K in RPBE. With shared crowding, none. Near or below the simulated amounts of Si*, DFT's layers rebuild the face or react, so their saturation is unsure, and a real face may go on reacting.", "rev-vdW-DF2": 623.0, "r²SCAN+rVV10": 698.0, "optB88-vdW": 573.0}, {"member": "SiH3N(CH3)2", "note": "None up to 923 K in rev-vdW-DF2, r²SCAN+rVV10, optB88-vdW and RPBE. The cycles already deposit from 673 K in rev-vdW-DF2 (solid C), 873 K in r²SCAN+rVV10 (solid C) and 648 K in optB88-vdW (solid C), and only the favouring of that solid keeps this from counting. How much of it would form wasn't calculated. Near or below the simulated amounts of C* and Si*, DFT's layers rebuild the face or react, so their saturation is unsure, and a real face may go on reacting."}, {"member": "SiH4", "note": "None up to 923 K in RPBE. With shared crowding, none. Near or below the simulated amounts of Si*, DFT's layers rebuild the face or react, so their saturation is unsure, and a real face may go on reacting.", "rev-vdW-DF2": 623.0, "r²SCAN+rVV10": 698.0, "optB88-vdW": 548.0}, {"member": "SiH4 and then H2", "note": "None up to 923 K in RPBE. With shared crowding, none. Near or below the simulated amounts of Si*, DFT's layers rebuild the face or react, so their saturation is unsure, and a real face may go on reacting.", "rev-vdW-DF2": 548.0, "r²SCAN+rVV10": 573.0, "optB88-vdW": 523.0}, {"member": "SiHCl3 and then H2", "note": "None up to 923 K in rev-vdW-DF2, r²SCAN+rVV10, optB88-vdW and RPBE. In rev-vdW-DF2 at 100 to 400 °C a dose converts or removes nearly all of the main solid in the one layer within reach, so with a deeper reach it might go on. Near or below the simulated amounts of Cl* and Si*, DFT's layers rebuild the face or react, so their saturation is unsure, and a real face may go on reacting."}], "agreement": {"margin": 25.0, "all methods": {"on_each_member's_sign": {"agree": 4, "disagree": 0}, "on_each_pair's_order": {"agree": 1, "disagree": 2, "too_close_to_tell": 3}}, "optB88-vdW against rev-vdW-DF2": {"on_each_member's_sign": {"agree": 4, "disagree": 0}, "on_each_pair's_order": {"agree": 1, "disagree": 2, "too_close_to_tell": 3}, "mean_difference": -25.0, "mean_absolute_difference_as_percent_of_the_mean_size": 8.4, "mean_absolute_difference_in_changes_between_members_as_percent_of_their_mean_size": 145.5}, "r²SCAN+rVV10 against rev-vdW-DF2": {"on_each_member's_sign": {"agree": 3, "disagree": 0}, "on_each_pair's_order": {"agree": 2, "disagree": 0, "too_close_to_tell": 1}, "mean_difference": 58.3, "mean_absolute_difference_as_percent_of_the_mean_size": 9.8, "mean_absolute_difference_in_changes_between_members_as_percent_of_their_mean_size": 66.7}}}, {"quantity": "the width of the film's window of self-limited growth up to 400 °C, in K (25 for each temperature in it)", "methods_and_checks": ["Our own mean-field simulations of thermal ALD on one face of the film, every 25 °C from 50 to 650 °C, with rate constants from plane-wave DFT: rev-vdW-DF2's structures and vibrations, and each functional's single points. Doses are 10 Pa of the precursor for 2 s and 100 Pa of each co-reactant for 10 s. optB88-vdW is close kin to rev-vdW-DF2, and RPBE has no dispersion, which can give a molecule a false barrier to landing. The model has only the film's own surface and buries free carbon only where a quantity says so, so it can miss the decomposition that ends a real window. It assumes that by-products never return, so that an uphill cycle can run, that a dose of Si or B limits itself, and that just one layer of a compound film can react in a cycle, and mixes freely. It also assumes that H and a co-reactant's own species don't crowd the precursor's, though in DFT's layers they do. Many windows rest on that, so a note gives rev-vdW-DF2's value with shared crowding where it differs. Each cycle has its own list of steps, whose choice can change a carbon-bearing precursor's growth hundreds of times, and decide whether there is any. A full layer can jam, since a step's products need their whole size in it, which can give a false lack of growth. Growth can be very sensitive to those sizes: making one residue 7% smaller cut one cycle's a hundredfold, and giving fragments that differ only in H their own sizes, in place of one, moved some onsets by over 200 K, in several functionals alike. Growth counts as the film's where it's near its composition, the precursor doesn't go on depositing with its residues, and no one foreign solid stays favoured, with over one atom a nm² of its foreign elements on the face, through all the doses (in unlimited growth, the precursor's) of the last cycle, or of most of the last ones where they swing. One usually is after some dose, so a real film may be impure. Growth doesn't count as self-limited where a longer dose of the precursor, or of a co-reactant with Al or Zn, was found to raise the deposit steeply, to several layers. All four functionals put every checked deposition from a halide, a carbonyl or RuO4 too far uphill, by about half of its enthalpy's mean size, so a lack of growth, or etching, may be false even where they agree. This model missed our pass mark against published processes (70% of each outcome right, and temperatures within 50 K, better than guessing their median and 75% in order). So did an earlier version, whose cases guided its changes. It ran at its own doses, on flat faces, and is fitted to no case, but wasn't built blind to any. Growth counted, self-limited or not, at any temperature that the paper tried, unless one foreign solid stayed favoured. The figures are rev-vdW-DF2's. Its new cases are too few for a pass. Of 6 processes that grew the metal, it grew it in 3, but all of those are just old cases with one more dose. In 6 that grew an oxide or a nitride, it grew no metal, but nothing else either. For 7 precursors, its temperatures of decomposition were a mean 219 K from the published ones (42% of the absolute temperature; +162 K with its sign), or 120 K (23%; +40 K) if their carbon can become graphite, against 85 K for guessing their median. Many of the published ones are only upper bounds, and one is disputed. On the old cases, which are no test of the changes, it grew the metal in 19 of the 24 that did (RPBE in 4, and rev-vdW-DF2 in 2 if every adsorbate crowds every other), and wrongly in 3 of the 11 that didn't. It was off by 78 K (16%; +58 K) in 18 lowest reported temperatures of growth, against 47 K for guessing, and by 267 K (50%; +255 K) in 8 of decomposition, or 126 K (24%; +37 K) with graphite, against 86 K. Temperatures outside 50 to 650 °C count as those ends, and without graphite 9 of the 15 precursors didn't decompose below 650 °C. Most of the processes that grew the metal burn the ligands of Ru, Rh or Ir, and none confirms the model's growth from a chloride, or of a silicide or an aluminide. The model also missed our pass mark on published processes for Co, Cu, Ni, Pt, W and four nitrides, with no silicide or aluminide among them. They were listed beforehand, but the model was then changed after runs on closely related cycles, and a few weren't calculated. In rev-vdW-DF2 it grew the metal in 13 of 15 that did (7 if every adsorbate crowds every other, and 4 in RPBE), though two of those were only a Cu precursor's own decomposition. The count stayed at 13 until more of nitrogen's steps were added, which made it 14, but that came after these results had been seen, so the gain is no test. It grew the metal in just 2 of 12 more that had been set aside as poorer tests. It grew a conducting nitride in 2 of 10 that did, and only from 450 °C. Of 28 that gave an oxide, another nitride or nothing, it wrongly grew the conductor in 11 (4 with that crowding), and nothing in 14. With O₂ or O₃ as the only co-reactant, all 12 processes of Co, Cu, Ni and W really gave oxides, but it gave the metal in 7. It was off by a mean 122 K (23% of the absolute temperature; +89 K with its sign) in 11 lowest reported temperatures of growth, most of all on the nitrides, against 79 K for guessing their median. In 11 temperatures of decomposition, many only bounds and none on Cu or Ni, it was off by 264 K (51%; +264 K), or 135 K (26%; +84 K) with graphite, against 66 K. Those figures count as 650 °C the 2 that didn't grow below that, and the 7 that didn't decompose (1 with graphite)."], "members": [{"member": "Si2Cl6 and then H2", "note": "With shared crowding, 0 K. In rev-vdW-DF2 at 325 °C more of the metal goes into TiSi than into TiSi2. It counts as the film because the whole deposit is within 9 at.% of its composition. Near or below the simulated amounts of Si*, DFT's layers rebuild the face or react, so their saturation is unsure, and a real face may go on reacting.", "r²SCAN+rVV10": 0.0, "optB88-vdW": 0.0, "RPBE": 0.0}, {"member": "Si2H6", "note": "With shared crowding, 0 K. Near or below the simulated amounts of Si*, DFT's layers rebuild the face or react, so their saturation is unsure, and a real face may go on reacting.", "r²SCAN+rVV10": 0.0, "RPBE": 0.0}, {"member": "Si3H8", "note": "With shared crowding, 75 K. Up to 400 °C the film is etched as TiI3 (which is assumed to be as volatile as TiBr3) in only some functionals (400 °C in r²SCAN+rVV10), so that may be their error. Near or below the simulated amounts of Si*, DFT's layers rebuild the face or react, so their saturation is unsure, and a real face may go on reacting.", "rev-vdW-DF2": 0.0, "r²SCAN+rVV10": 0.0, "RPBE": 0.0}, {"member": "SiCl4 and then H2", "note": "Near or below the simulated amounts of Si*, DFT's layers rebuild the face or react, so their saturation is unsure, and a real face may go on reacting.", "rev-vdW-DF2": 0.0, "r²SCAN+rVV10": 0.0, "optB88-vdW": 0.0, "RPBE": 0.0}, {"member": "SiH2Cl2", "note": "Up to 400 °C the film is etched as TiI3 (which is assumed to be as volatile as TiBr3) in only some functionals (400 °C in r²SCAN+rVV10), so that may be their error. Near or below the simulated amounts of Si*, DFT's layers rebuild the face or react, so their saturation is unsure, and a real face may go on reacting.", "rev-vdW-DF2": 0.0, "r²SCAN+rVV10": 0.0, "optB88-vdW": 0.0, "RPBE": 0.0}, {"member": "SiH2I2", "note": "Near or below the simulated amounts of I* and Si*, DFT's layers rebuild the face or react, so their saturation is unsure, and a real face may go on reacting.", "rev-vdW-DF2": 0.0, "r²SCAN+rVV10": 0.0, "optB88-vdW": 0.0, "RPBE": 0.0}, {"member": "SiH3CH3", "note": "Near or below the simulated amounts of Si*, DFT's layers rebuild the face or react, so their saturation is unsure, and a real face may go on reacting.", "rev-vdW-DF2": 0.0, "r²SCAN+rVV10": 0.0, "optB88-vdW": 0.0, "RPBE": 0.0}, {"member": "SiH3Cl", "note": "With shared crowding, 0 K. Near or below the simulated amounts of Si*, DFT's layers rebuild the face or react, so their saturation is unsure, and a real face may go on reacting.", "r²SCAN+rVV10": 0.0, "RPBE": 0.0}, {"member": "SiH3N(CH3)2", "note": "Near or below the simulated amounts of C* and Si*, DFT's layers rebuild the face or react, so their saturation is unsure, and a real face may go on reacting.", "rev-vdW-DF2": 0.0, "r²SCAN+rVV10": 0.0, "optB88-vdW": 0.0, "RPBE": 0.0}, {"member": "SiH4", "note": "With shared crowding, 0 K. Near or below the simulated amounts of Si*, DFT's layers rebuild the face or react, so their saturation is unsure, and a real face may go on reacting.", "r²SCAN+rVV10": 0.0, "RPBE": 0.0}, {"member": "SiH4 and then H2", "note": "With shared crowding, 0 K. Near or below the simulated amounts of Si*, DFT's layers rebuild the face or react, so their saturation is unsure, and a real face may go on reacting.", "RPBE": 0.0}, {"member": "SiHCl3 and then H2", "note": "In rev-vdW-DF2 at 100 to 400 °C a dose converts or removes nearly all of the main solid in the one layer within reach, so with a deeper reach it might go on. Near or below the simulated amounts of Cl* and Si*, DFT's layers rebuild the face or react, so their saturation is unsure, and a real face may go on reacting.", "rev-vdW-DF2": 0.0, "r²SCAN+rVV10": 0.0, "optB88-vdW": 0.0, "RPBE": 0.0}]}]}